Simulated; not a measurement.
{"series": "Single impacts of Ar at 50 eV on bare Si(100), with buckled dimers (p(2×2)), at 55° from the normal", "what_changes": "the aim, and with it the azimuth", "about": "These values are gathered from the members' own records, and the series may have further members that aren't given here. A pair of members is compared in the methods that have both. The methods disagree on it if two put it in opposite orders, each by more than any stated margin, and it's otherwise too close to tell if one is within that margin. Signs are counted likewise. A percentage is null where the mean size is within the margin. Agreement between methods doesn't show that they're right.", "quantities": [{"quantity": "the share of its energy that the projectile takes away, in %", "methods_and_checks": ["Each value is from one trajectory of a neutral atom into a slab at rest, by Born–Oppenheimer dynamics in VASP in the functional that is named. It hasn't been checked against measurements. The periodic cells are small, which can change what leaves and the damage. Such cells were tested against much larger ones with Ar, on a learned potential. Where either cell lost an atom off its top, both lost as many in about 70%. The counts of broken bonds differed by 28% of their mean. Bonds are judged by distance."], "members": [{"member": "point 1 of an evenly scattered sequence", "note": "In r²SCAN: The Ar is reflected, and keeps 21.93 eV (43.9% of its energy). Nothing else leaves within 529 fs. Once relaxed, atoms of the slab that have moved by over 1 Å: 6 Si (the deepest began 5.5 Å beneath the host's top). The furthest move is 3.70 Å. Bonds between its remaining atoms that are broken: 9 Si–Si. New ones: 14 Si–Si (2.39 to 2.76 Å). Its own record lists a doubt.", "r²SCAN": 43.9}, {"member": "point 2 of an evenly scattered sequence", "note": "In r²SCAN: The Ar is reflected, and keeps 1.06 eV (2.1% of its energy). Knocked off the top: Si. Once relaxed, atoms of the slab that have moved by over 1 Å: 3 Si (the deepest began 0.7 Å beneath the host's top), of which 1 took a like atom's place. The furthest move is 5.43 Å. Bonds between its remaining atoms that are broken: 4 Si–Si. New ones: 6 Si–Si (2.31 to 2.72 Å). Its own record lists a doubt.", "r²SCAN": 2.1}]}, {"quantity": "the projectile's greatest depth beneath the host's highest atom, in Å", "methods_and_checks": ["Each value is from one trajectory of a neutral atom into a slab at rest, by Born–Oppenheimer dynamics in VASP in the functional that is named. It hasn't been checked against measurements."], "members": [{"member": "point 1 of an evenly scattered sequence", "note": "Its own record lists a doubt.", "r²SCAN": -0.88}, {"member": "point 2 of an evenly scattered sequence", "note": "Its own record lists a doubt.", "r²SCAN": 0.03}]}, {"quantity": "the greatest kinetic energy of any of the slab's atoms, in eV", "methods_and_checks": ["Each value is from one trajectory of a neutral atom into a slab at rest, by Born–Oppenheimer dynamics in VASP in the functional that is named. It hasn't been checked against measurements."], "members": [{"member": "point 1 of an evenly scattered sequence", "note": "Its own record lists a doubt.", "r²SCAN": 20.73}, {"member": "point 2 of an evenly scattered sequence", "note": "Its own record lists a doubt.", "r²SCAN": 23.89}]}, {"quantity": "the potential energy at the step with the greatest force on the projectile, in eV", "methods_and_checks": ["Single points in VASP on structures from one r²SCAN trajectory for each member, counted from the slab at rest and the projectile far away. All the methods share those structures, and what an impact leaves is partly chance, so their agreement doesn't make a jump between members a trend. No such energy has been checked against a measurement."], "members": [{"member": "point 1 of an evenly scattered sequence", "note": "Its own record lists a doubt.", "r²SCAN": 13.02, "r²SCAN+rVV10": 12.89, "PBEsol": 12.53, "RPBE": 13.53}, {"member": "point 2 of an evenly scattered sequence", "note": "Its own record lists a doubt.", "r²SCAN": 22.29, "r²SCAN+rVV10": 22.12, "PBEsol": 21.01, "RPBE": 22.69}], "agreement": {"margin": 0.2, "all methods": {"on_each_member's_sign": {"agree": 2, "disagree": 0}, "on_each_pair's_order": {"agree": 1, "disagree": 0}}, "r²SCAN+rVV10 against r²SCAN": {"on_each_member's_sign": {"agree": 2, "disagree": 0}, "on_each_pair's_order": {"agree": 1, "disagree": 0}, "mean_difference": -0.15, "mean_absolute_difference_as_percent_of_the_mean_size": 0.8, "mean_absolute_difference_in_changes_between_members_as_percent_of_their_mean_size": 0.4}, "PBEsol against r²SCAN": {"on_each_member's_sign": {"agree": 2, "disagree": 0}, "on_each_pair's_order": {"agree": 1, "disagree": 0}, "mean_difference": -0.885, "mean_absolute_difference_as_percent_of_the_mean_size": 5.0, "mean_absolute_difference_in_changes_between_members_as_percent_of_their_mean_size": 8.5}, "RPBE against r²SCAN": {"on_each_member's_sign": {"agree": 2, "disagree": 0}, "on_each_pair's_order": {"agree": 1, "disagree": 0}, "mean_difference": 0.455, "mean_absolute_difference_as_percent_of_the_mean_size": 2.6, "mean_absolute_difference_in_changes_between_members_as_percent_of_their_mean_size": 1.2}}}, {"quantity": "the lasting energy of the relaxed slab and of all that left it, in eV", "methods_and_checks": ["Single points in VASP on structures from one r²SCAN trajectory for each member, counted from the slab at rest and the projectile far away. All the methods share those structures, and what an impact leaves is partly chance, so their agreement doesn't make a jump between members a trend. No such energy has been checked against a measurement. The periodic cells are small, which can change what leaves and the damage. Such cells were tested against much larger ones with Ar, on a learned potential. Where either cell lost an atom off its top, both lost as many in about 70%. The counts of broken bonds differed by 28% of their mean. Bonds are judged by distance."], "members": [{"member": "point 1 of an evenly scattered sequence", "note": "One k-point couples the damage to its periodic images, so each method's value includes +1.07 eV, by which a shifted 2×2 mesh changes r²SCAN's on the same structures. Its own record lists a doubt.", "r²SCAN": 5.15, "r²SCAN+rVV10": 5.03, "PBEsol": 3.89, "RPBE": 4.63}, {"member": "point 2 of an evenly scattered sequence", "note": "One k-point couples the damage to its periodic images, so each method's value includes +0.59 eV, by which a shifted 2×2 mesh changes r²SCAN's on the same structures. Its own record lists a doubt.", "r²SCAN": 6.57, "r²SCAN+rVV10": 6.68, "PBEsol": 6.36, "RPBE": 5.86}], "agreement": {"margin": 0.3, "all methods": {"on_each_member's_sign": {"agree": 2, "disagree": 0}, "on_each_pair's_order": {"agree": 1, "disagree": 0}}, "r²SCAN+rVV10 against r²SCAN": {"on_each_member's_sign": {"agree": 2, "disagree": 0}, "on_each_pair's_order": {"agree": 1, "disagree": 0}, "mean_difference": -0.005, "mean_absolute_difference_as_percent_of_the_mean_size": 2.0, "mean_absolute_difference_in_changes_between_members_as_percent_of_their_mean_size": 16.2}, "PBEsol against r²SCAN": {"on_each_member's_sign": {"agree": 2, "disagree": 0}, "on_each_pair's_order": {"agree": 1, "disagree": 0}, "mean_difference": -0.735, "mean_absolute_difference_as_percent_of_the_mean_size": 12.5, "mean_absolute_difference_in_changes_between_members_as_percent_of_their_mean_size": 73.9}, "RPBE against r²SCAN": {"on_each_member's_sign": {"agree": 2, "disagree": 0}, "on_each_pair's_order": {"agree": 1, "disagree": 0}, "mean_difference": -0.615, "mean_absolute_difference_as_percent_of_the_mean_size": 10.5, "mean_absolute_difference_in_changes_between_members_as_percent_of_their_mean_size": 13.4}}}]}